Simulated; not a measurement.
{"formula": "Fr2TiTe3O12", "space_group": "R-3m", "property": "Bader charges", "method": {"name": "r²SCAN, with Bader's analysis of the density", "program": "our DFT code", "known_error": "In our tests on over 100 crystals, our DFT code's and VASP's mean charges of an element differed by 0.01 e in the median, and by about 0.3 e at most, in perchlorates, where our DFT code's match a calculation with all the electrons."}, "notes": ["A Bader charge is not an oxidation state: in a salt it's usually smaller, and in an alloy it also counts how the atoms share the space.", "Our own script averages the atoms' charges, and gives any maximum of the density on a bond between two like atoms of a non-metal or metalloid to those atoms.", "The values leave out spin–orbit coupling.", "The remaining notes are on the crystal's structure and ground state.", "Nearly all the compounds of Fr from which the hull is built are copies of like elements' compounds, so a missing competing phase is likelier than usual.", "The gap in r²SCAN is typically 20 to 30% too narrow, by our tests."], "structure": {"cell": {"a": 7.235, "c": 17.636}, "sites": [["Fr", "6c", 0, 0, 0.3709], ["Ti", "3a", 0, 0, 0], ["Te", "9d", 0.5, 0, 0.5], ["O", "18h", 0.1269, 0.8731, 0.9358], ["O", "18h", 0.1298, 0.8702, 0.1917]], "relaxed_in": "r²SCAN", "starting_structure": "a guess, made by putting other elements into another crystal's structure, with its cell estimated from like compounds, by learned potentials and a fit to DFT's volumes"}, "values": {"mean_charges_e": {"Fr": 0.93, "Ti": 2.41, "Te": 3.5, "O": -1.23}, "mean_basin_volumes_Å3": {"Fr": 35.9, "Ti": 6.8, "Te": 8.4, "O": 13.6}}, "ground_state": {"method": "r²SCAN", "program": "our DFT code", "energy_above_hull_meV_per_atom": 0, "magnetic_order": "none"}, "run_times": {"this_property": ["Our DFT code, r²SCAN single point with Bader charges (18 atoms, 5×5×5 k-mesh): 29 s on 4 vCPUs (Intel Xeon)."]}}